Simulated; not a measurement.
{"reaction": "Ga(C2H5)3 + H → Ga(CH3CH)(C2H5)2 + H2", "what": "Abstraction in the gas: H takes H from C.", "about": "One reaction of two uncharged molecules in the gas. The first is a precursor for atomic layer or chemical vapour deposition, a fragment of one or the product of its earlier exchanges, and the other a co-reactant, etchant, by-product or radical that it may meet. Such reactions run where doses overlap, and are only analogues of those on a surface. The reaction was listed by rule, so the same pair may react faster in another way, and its molecules may never have been made. Each is taken as a monomer, though some, such as BH3 and many of Al's, dimerise. Formulas show which atoms are joined, and no multiple bonds.", "method": {"program": "PySCF 2.15.1, in Gaussian basis sets with density fitting. Elements beyond Kr have scalar-relativistic core potentials, and lighter ones no relativity.", "search": "The learned potential OrbMol-v2 searched each molecule's shapes, conformers and spins. It sought the path from random guesses with the bonds half made, and by drawing the free molecules together, and followed each saddle down on both sides. Isomers of one complex are taken to interconvert freely.", "structures": "The lowest few forms of each molecule and the lowest path's saddles were relaxed in ωB97X-D3(BJ), in def2-TZVP with def2-SVP on C and H. So were that path's intermediates, and the reactants' complex and the deepest one where the potential binds them by over 34 kJ/mol, in one whole spin. That functional also gave the harmonic vibrations (by finite differences), the dipoles, the Mayer bond orders and the Hirshfeld charges, whose free atoms are spherical, spin-restricted Hartree–Fock ones.", "energies": "Single points on those structures in def2-TZVPD, with no counterpoise correction. ωB97M-V is the main method, and each molecule has the spin that is lowest in it. Open shells are unrestricted, and so is a singlet saddle, pair's complex or molecule with a partly filled d shell, where ωB97X-D3(BJ) finds that lower. Those states were tested for stability only in that functional, from which the others start. The d⁰ molecules of Cr, Ru and Os were tested too, unless a doubt says otherwise, but are taken as open shells only where all four functionals prefer that by 8 kJ/mol or more, since exact exchange favours it. Other singlet molecules are restricted and untested. r²SCAN has no exact exchange, and usually puts barriers too low. Spin–orbit coupling is left out, but for the levels of free O, OH and halogen atoms, which are from separate first-order PBE0 runs in our DFT code.", "thermal_terms": "Ideal gases at 1 bar, of rigid rotors with unscaled harmonic vibrations, each in one conformer. The entropy of modes under about 100 cm⁻¹ is damped by Grimme's formula. All the methods share these terms.", "rates": "Transition-state theory from the free reactants over each saddle, with Eckart's tunnelling. That is in series with their meeting, as hard spheres 5 Å across, and with the products' parting, by detailed balance with such a meeting (or for a single product, with its falling apart at kT/h). They're forward rates, in the limit of high pressure, with any complex in a steady state. An error of 10 kJ/mol changes one eightfold at 300 °C. The shared entropies' error can be tenfold too, and isn't in the spread."}, "known_errors": ["Against measurements on small molecules, ωB97M-V missed three of our five marks. Its reaction enthalpies are off by 7 kJ/mol on average (8%) in 27 cases with no transition metal, which passed, and by 20 (24%) in 14 with one, which missed. Its 16 rates of abstraction are off threefold on average, which passed. Its 12 other rates are off twentyfold, and their changes between like cases by 106%, which missed. The worst are its only two of transition metals: Ti(NMe2)4 with NH3 is ten million times too slow, for no known reason, and Fe(CO)4 with H2, which changes spin, 20,000 times too fast. Its 20 activation energies are off by 7 kJ/mol (42%), which missed. In that order CCSD(T), which lacks that Ti case, is off by 6%, 16%, elevenfold, eightfold and 21%. Four more cases have no calculated rate. Nearly all the rates are of silanes and germanes, and none is of Mo, W, Ru, Rh or Ir, nor of an exchange between centres, a silylation, an addition to an oxo or a transfer of O.", "In 47 random cases with a rate, most of them small, a separate search from other random starts gave one over ten times higher in 1 (2%), by 300,000 times, and over ten times lower in 2.", "DFT refines only the potential's lowest saddle for a stage, unless that fails. "], "molecules": {"Ga(C2H5)3": {"spin": "singlet", "reacting_bonds": ["C–H 1.11 Å, order 0.92"], "charges_e": ["Ga +0.50", "C -0.23"], "dipole_D": 0.0, "symmetry_number": 3}, "H": {"spin": "doublet", "dipole_D": 0.0, "symmetry_number": 1}, "Ga(CH3CH)(C2H5)2": {"spin": "doublet", "charges_e": ["Ga +0.46"], "dipole_D": 0.57, "symmetry_number": 1}, "H2": {"spin": "singlet", "reacting_bonds": ["H–H 0.76 Å, order 1.00"], "dipole_D": 0.0, "symmetry_number": 2}}, "reaction_enthalpy_at_298_K_kJ_mol": {"ωB97M-V": -40.1, "PW6B95-D3(BJ)": -44.2, "PBE0-D3(BJ)": -37.5, "r²SCAN-D4": -57.5, "range": "20.0 kJ/mol, 45% of their mean size", "signs": "agree"}, "of_which_zero_point_kJ_mol": -7.1, "reaction_entropy_at_298_K_J_mol_K": 26.7, "ωB97M-V_reaction_free_energy_at_1_bar_kJ_mol": {"100 °C": -50.2, "200 °C": -53.2, "300 °C": -56.3, "400 °C": -59.4}, "paths": [{"whole_spin": "doublet", "tries": 224, "path": "The lowest found. A lower one may exist.", "stages": [{"saddle_between": "the reactants' complex and the products' complex, by descents on the potential, whose saddle is like this one", "imaginary_mode_cm-1": "1375i", "enthalpy_over_the_free_reactants_at_298_K_kJ_mol": {"ωB97M-V": 19.5, "PW6B95-D3(BJ)": 10.2, "PBE0-D3(BJ)": 5.8, "r²SCAN-D4": -10.7, "range": "30.2 kJ/mol, 261% of their mean size", "signs": "differ"}, "of_which_zero_point_kJ_mol": -6.2, "entropy_at_298_K_J_mol_K": -84.7, "parting": ["C–H 1.31 Å, order 0.51"], "forming": ["H–H 1.00 Å, order 0.42"], "charge_on_the_first_reactants_atoms_e": 0.04, "spin_on_them": 0.54, "structure_Å": "Ga 0.00 0.00 0.00; C 0.38 -1.91 0.31; H -0.41 -2.31 0.98; H 0.23 -2.45 -0.64; C 1.77 -2.20 0.88; H 1.92 -1.69 1.85; H 1.94 -3.28 1.05; H 2.57 -1.85 0.21; C -1.76 0.52 -0.71; H -1.77 1.44 -1.32; H -2.32 0.98 0.37; C -2.70 -0.55 -1.25; H -3.73 -0.18 -1.39; H -2.75 -1.42 -0.58; H -2.36 -0.92 -2.23; C 1.29 1.41 0.48; H 2.25 1.19 -0.03; H 1.52 1.31 1.55; C 0.82 2.84 0.16; H 0.63 2.97 -0.91; H -0.12 3.07 0.68; H 1.56 3.60 0.46; H -2.90 1.35 1.10"}], "lowest_complexes_found": [{"what": "the reactants' complex", "enthalpy_over_the_free_reactants_at_298_K_kJ_mol": {"ωB97M-V": -74.0, "PW6B95-D3(BJ)": -78.8, "PBE0-D3(BJ)": -73.7, "r²SCAN-D4": -93.8, "range": "20.1 kJ/mol, 25% of their mean size", "signs": "agree"}, "entropy_at_298_K_J_mol_K": -82.0, "parting": ["C–H 1.10 Å, order 0.94"], "forming": ["H–H 2.88 Å, order 0.00"], "other_bonds_between_the_two": ["Ga–H 1.59 Å, order 0.96"], "charge_on_the_first_reactants_atoms_e": 0.15, "spin_on_them": 0.99}]}], "rates": {"°C": [100, 200, 300, 400], "log10_rate_constant_cm3_per_molecule_and_s": {"ωB97M-V": [-13.0, -12.5, -12.1, -11.7], "PW6B95-D3(BJ)": [-11.8, -11.5, -11.2, -11.0], "PBE0-D3(BJ)": [-11.3, -11.0, -10.8, -10.7], "r²SCAN-D4": [-9.4, -9.5, -9.6, -9.6], "range": [3.6, 3.0, 2.5, 2.1]}, "ωB97M-V_log10_chance_per_collision": [-4.4, -3.9, -3.5, -3.2], "ωB97M-V_limited_at_300_°C_by": "a saddle", "ωB97M-V_tunnelling_factor_at_the_highest_saddle": [3.4, 2.1, 1.7, 1.5]}, "run_times": ["search over shapes, conformers and spins, with the learned potential OrbMol-v2, 3 runs (2 to 22 atoms): 12 to 76 s each on 4 vCPUs (AMD EPYC, Intel Xeon).", "ωB97X-D3(BJ) relaxations and vibrations, and single points in four functionals, in PySCF, 2 runs (21 to 22 atoms): 920 to 1,162 s each on 8 vCPUs (AMD EPYC).", "ωB97X-D3(BJ) relaxations and vibrations, and single points in four functionals, in PySCF, 2 runs (1 to 2 atoms): 3 to 8 s each on 4 vCPUs (AMD EPYC).", "search for a reaction's path, with the learned potential OrbMol-v2, 2 runs (23 atoms): 459 to 532 s each on 16 vCPUs (Intel Xeon).", "ωB97X-D3(BJ) saddle search and vibrations, and single points in four functionals, in PySCF (23 atoms): 1,591 s on 8 vCPUs (AMD EPYC).", "ωB97X-D3(BJ) relaxation of a complex, its vibrations, and single points in four functionals, in PySCF (23 atoms): 1,372 s on 8 vCPUs (AMD EPYC)."]}